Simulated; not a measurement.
{"formula": "Rb5Pb3Br12", "space_group": "P-62m", "property": "orbital make-up of the electronic states", "method": {"name": "r²SCAN+rVV10, with Löwdin's projections of the states", "program": "our DFT code", "known_error": "In our tests on 61 crystals, our DFT code and VASP agreed within 0.05 eV on a centre and 1 point on a share nine times in ten, but another choice of orbitals often changes a share by 10 to 60% of itself, and typically moves a centre by 0.1 eV, or by 0.3 for an early metal's d and 0.7 for a metal's p."}, "notes": ["Our DFT code projects the states on free atoms' orbitals, made orthogonal by Löwdin's method, and our own script averages over energy, so counts and shares are approximate.", "A shell's centre is the mean energy of the middle 80% of its filled states, over all its element's atoms, and its marks are the means around their 10% and 90% points. Its count includes its share of the bonds, so a formally empty shell has one too.", "Energies are from the Fermi level, and states are counted down to −17 eV. A shell may have gaps between its marks, so its centre is a mean and needn't be a level. Weight in a distant band can pull a mark far out, and the centre too.", "Densities of states are of both spins, and are converged to about 5%, except beside narrow peaks and in dips. Those at the Fermi level are averaged over about 0.1 eV, so beside a steep edge they take in its tail.", "The empty d shell of Rb isn't projected on, though those of Ca, Sr and Ba are. So the other atoms' figures take in part of that weight, and can read up to about a fifth higher than they would beside one of those three.", "The rest of the states lies in shells that aren't named, such as most elements' outer s, or in no orbital, as between the atoms. Most metals' empty p shells aren't projected on, so their neighbours' counts and shares take in part of that weight.", "These states are calculated without spin–orbit coupling, which would split Br 4p, Pb 6p and Rb 4p."], "caution": "The crystal's structure or ground state is in some doubt; see the notes after the results.", "structure": {"cell": {"a": 13.659, "c": 4.564}, "sites": [["Rb", "2c", "1/3", "2/3", 0], ["Rb", "3f", 0.2823, 0, 0], ["Pb", "3g", 0.6688, 0, 0.5], ["Br", "3f", 0.5283, 0, 0], ["Br", "3f", 0.816, 0, 0], ["Br", "6k", 0.2002, 0.4495, 0.5]], "relaxed_in": "r²SCAN+rVV10", "starting_structure": "a guess, made by putting other elements into another crystal's structure, and relaxing or resizing it with learned potentials"}, "values": {"filled_shells": {"Rb 4p": {"electrons_per_atom": 6.0, "centre_eV": -9.35, "lower_mark_eV": -9.4, "upper_mark_eV": -9.3}, "Pb 6s": {"electrons_per_atom": 1.9, "centre_eV": -6.45, "lower_mark_eV": -7.9, "upper_mark_eV": -0.6}, "Pb 6p": {"electrons_per_atom": 1.4, "centre_eV": null, "lower_mark_eV": null, "upper_mark_eV": -2.0}, "Br 4p": {"electrons_per_atom": 5.5, "centre_eV": -1.45, "lower_mark_eV": -2.6, "upper_mark_eV": -0.7}}, "states_at_the_fermi_level_per_eV_per_atom": 0.41, "mean_states_per_eV_per_atom_in_ranges_from_the_fermi_level": {"−1.5 to 0 eV": 1.45, "−0.3 to 0 eV": 0.77, "0 to 0.3 eV": 0.17, "0 to 1.5 eV": 0.034}, "shares_at_the_fermi_level_percent": {"Br 4p": 80, "Pb 6s": 18, "the rest": 1}, "states_at_the_fermi_level_per_eV_per_atom_of_its_element": {"Pb 6s": 0.51, "Pb 6p": 0.005, "Br 4p": 0.55}}, "ground_state": {"method": "r²SCAN+rVV10", "program": "our DFT code", "energy_above_hull_meV_per_atom": 25, "magnetic_order": "none"}, "notes_on_the_results": {"notes": ["Part of Pb 6p lies far down, among the s bands, which pull its lower mark down to −13.8 eV, and can pull its centre too, which comes out at −3.76 eV, so neither is given as a value.", "Within 1.5 eV of the Fermi level the density of states, per eV and atom and averaged over about 0.1 eV, is highest (3.45) at −1.05 eV. It stays above half of that from −1.48 to −0.88 eV. Within 1.5 eV of the Fermi level it is lowest (0.000) at the upper end of that range.", "The remaining notes are on the crystal's structure and ground state.", "In our runs, under 1% of the halogen-rich crystals that began from a measured structure were metals without moments. So the real crystal may distort, split its valences or take moments, and have a gap, though HSE06 seldom opened one in such a metal's own structure."]}, "run_times": {"this_property": ["Our DFT code, r²SCAN+rVV10 single point with density of states (20 atoms, 72 k-points, 540-point k-mesh for the density of states): 3.2 min on 16 vCPUs (Intel Xeon)."]}}